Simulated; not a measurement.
{"material": "R-3 MgTiO₃(01-12) on P2₁ HfZrO₄(10-2) [ferroelectric hafnia (210)]", "family": "junctions of semiconductors and insulators", "design": {"substrate": "HfZrO4 P2_1", "film": "MgTiO3", "fit": 1}, "method": "One abrupt interface between two stoichiometric slabs in vacuum, at 0 K, with the film strained to the substrate. Indices are on the axes of each space group's standard setting. Each crystal was relaxed beforehand in r²SCAN+rVV10 in VASP. The learned potential PET-MAD ranked its faces and endings, and with D3 chose the arrangement, and but for magnetic metals and some other magnets set the film's thinning and inner displacements and each slab's far face, which DFT holds as they are. r²SCAN+rVV10 in our DFT code (PAW, 480 eV, dipole correction) relaxed up to 6 Å on each side of the interface, and the same atoms of each slab alone, for up to three pairs of endings. The values are those of the pair with the highest work of separation less the cost of its two cuts, which is the potential's less what the bare slabs gain in DFT. Band edges are those of the unstrained bulk crystals in HSE06, plus any spin–orbit shift from r²SCAN in VASP, lined up by the atoms' potentials in each slab's middle, and followed to the interface along any field there.", "check_against_measurements": {"summary": "The valence offsets were compared with published measurements on 103 pairs, whatever face was measured, and the conduction offsets on 40, many of them derived from measured gaps. They were 0.91 and 0.93 eV off (root mean square). Half of the valence offsets were within 0.38 eV, but 19 missed by over 1 eV, and the worst by 3.9 eV. Sorted afterwards, those with a face that is said to be made neutral by a partly filled plane, or with a warning of a field, did no better than predicting no change, and those with a gap of over 6 eV were about 1.2 eV off. The work and the dipole are unchecked. About a fifth of the library was added after this comparison: most of its magnets, ordered alloys and semimetals, every crystal of over 24 atoms, and those with Pr, Nd or a noble gas.", "properties": {"valence offset": {"bar": "missed, with a mean error in a change of 0.92 eV, against a bar of 0.35 and 1.76 for predicting no change", "least_change_taken_as_resolved": "0.95 eV"}, "conduction offset": {"bar": "missed, with a mean error in a change of 0.70 eV, against a bar of 0.35 and 1.42 for predicting no change", "least_change_taken_as_resolved": "0.95 eV"}}}, "known_limit": "Our DFT code often warns that a k-mesh, which is shifted off Γ, lacks the crystal's symmetry. For 107 bulk crystals with that warning, the HSE06 gaps were within 0.1 eV of VASP's. Its effect on the slabs is untested.", "warnings": ["HfZrO₄ is a small ordered cell, which stands for a crystal whose mixed atoms are usually disordered. Its gap and band edges may differ from a random one's by a few tenths of an eV.", "Nothing tests how far the two crystals would react in time, or whether this interface could be grown. Other faces, endings or oxygen contents can give very different values."], "substrate": {"formula": "HfZrO4", "space_group": "P2_1", "lattice_lengths_A": [5.039, 5.06, 5.247], "face": "(10-2)", "cells_in_the_ending": 1, "outer_planes_before_relaxing": "HfO, ZrO at 0.3 Å, O₃ at 0.7 Å, O₂ at 1.1 Å", "on_the_relaxed_bare_face": "each element's outermost atom lies at a depth of 0.0 Å for O, 0.7 Å for Zr and 0.9 Å for Hf", "hse06_gap_eV": 5.72, "r2scan_rvv10_gap_without_spin_orbit_coupling_eV": 4.6, "spin_orbit_coupling_included": true, "bare_ionisation_energy_eV": 7.68, "bare_electron_affinity_eV": 1.96}, "film": {"formula": "MgTiO3", "space_group": "R-3", "lattice_lengths_A": [5.045, 5.045, 13.805], "face": "(01-12)", "cells_in_the_ending": 1, "outer_planes_before_relaxing": "O₂, MgTi at 0.4 Å, O₂ at 1.2 Å, MgTiO at 2.1 Å", "on_the_relaxed_bare_face": "each element's outermost atom lies at a depth of 0.0 Å for O, 0.4 Å for Mg and 0.5 Å for Ti", "note": "The lattice lengths are the unstrained crystal's, and the bare levels the strained film's.", "hse06_gap_eV": 5.27, "r2scan_rvv10_gap_without_spin_orbit_coupling_eV": 4.02, "spin_orbit_coupling_included": false, "bare_ionisation_energy_eV": 7.66, "bare_electron_affinity_eV": 2.4}, "fit": "2 cells of MgTiO₃(01-12) on 1 of HfZrO₄(10-2), with [2-1-10] along [010], in 57.5 Å² and 196 atoms; the film is strained by +4.3% and +0.3% in the plane and −1.5% along its normal", "values": {"valence_offset_eV": -0.25, "conduction_offset_eV": -0.7, "work_of_separation_J_per_m2": 1.95, "shortest_distance_across_A": 1.87, "interface_dipole_eV": -0.26, "alignment": "staggered (type II), with the lower conduction edge in MgTiO₃ and the higher valence edge in HfZrO₄"}, "standard_errors": {}, "definitions": {"valence_offset_eV": "The film's valence edge less the substrate's.", "conduction_offset_eV": "The film's conduction edge less the substrate's.", "work_of_separation_J_per_m2": "The energy to part the interface into two relaxed slabs, with the film still strained.", "shortest_distance_across_A": "The shortest distance between an atom of the substrate and one of the film.", "interface_dipole_eV": "How far joining raises the film's levels against the substrate's, from where a common vacuum level puts them."}, "search": ["the learned potential PET-MAD, with D3's dispersion, relaxed 32 placings, and has a work of separation of 2.08 J/m² for this one", "HfZrO₄ ends, before relaxing and in one cell of its face, in HfO, ZrO at 0.3 Å, O₃ at 0.7 Å, O₂ at 1.1 Å", "MgTiO₃ ends, before relaxing and in one cell of its face, in O₂, MgTi at 0.4 Å, O₂ at 1.2 Å, MgTiO at 2.1 Å", "HfZrO₄'s indices are on its ordered cell's axes, and its (10-2) is the (210) face of its parent ferroelectric hafnia"], "other_endings": [], "bonding": "shortest distance across 1.87 Å (Ti–O, the film's atom first); contacts within 1.17 times their covalent radii and 0.7 Å of both atoms' shortest: Ti–O 3.5 per nm² at 1.87–1.89 Å, O–Hf 1.7 per nm² at 1.99 Å, O–Zr 5.2 per nm² at 2.12–2.77 Å, Mg–O 3.5 per nm² at 2.20–2.33 Å", "structure": {"cell_A": [[5.06, 0.0, 0.0], [0.0, 11.362, 0.0], [0.0, 0.0, 50.4]], "symbols": "Hf O Zr O O O O O O Zr O Hf Hf O Zr O O O O O O Zr O Hf Hf O Zr O O O O O O Zr O Hf Hf O Zr O O O O O O Zr O Hf Hf O Zr O O O O O O Zr O Hf Hf O Zr O O O O O O Zr O Hf Hf O Zr O O O O O O Zr O Hf Hf O Zr O O O O O O Zr O Hf O O Ti Mg O O Mg Ti O O O O Ti Mg O O Mg Ti O O O O Ti Mg O O Mg Ti O O O O Ti Mg O O Mg Ti O O O O Ti Mg O O Mg Ti O O O O Ti Mg O O Mg Ti O O O O Ti Mg O O Mg Ti O O O O Ti Mg O O Mg Ti O O O O Ti Mg O O Mg Ti O O O O Ti Mg O O Mg Ti O O", "substrate_atoms": 96, "positions_from_the_learned_potential_A": [[0.44, 0.66, 8.07], [1.59, 10.68, 7.25], [2.37, 6.41, 7.88], [1.37, 4.87, 7.21], [1.16, 8.02, 8.03], [3.64, 8.15, 8.2], [1.6, 2.28, 8.2], [4.15, 2.33, 8.28], [4.14, 5.68, 8.6], [0.26, 3.96, 8.64], [4.07, 10.92, 8.94], [2.39, 9.62, 8.76], [4.94, 7.5, 9.62], [1.58, 6.12, 9.71], [2.73, 2.02, 9.9], [1.51, 0.15, 9.76], [1.37, 3.62, 10.34], [3.89, 3.71, 10.54], [1.19, 8.99, 10.44], [3.7, 9.06, 10.64], [4.38, 1.26, 10.96], [4.96, 10.68, 10.99], [4.27, 6.4, 11.25], [2.57, 5.19, 11.29], [0.07, 2.92, 12.05], [1.86, 1.8, 11.99], [2.49, 8.79, 12.33], [1.8, 6.89, 12.33], [1.25, 10.52, 12.65], [3.78, 10.61, 12.8], [1.25, 4.48, 12.82], [3.78, 4.56, 12.96], [4.36, 8.2, 13.25], [5.04, 6.28, 13.28], [4.34, 1.87, 13.58], [2.52, 0.74, 13.58], [5.05, 9.88, 14.36], [1.8, 8.74, 14.37], [2.51, 4.34, 14.66], [1.83, 2.42, 14.69], [1.25, 6.05, 14.98], [3.78, 6.14, 15.13], [1.25, 0.01, 15.15], [3.78, 0.09, 15.29], [4.36, 3.73, 15.58], [5.04, 1.81, 15.61], [4.34, 8.77, 15.91], [2.52, 7.63, 15.91], [5.05, 5.41, 16.69], [1.8, 4.27, 16.69], [2.51, 11.23, 16.99], [1.83, 9.31, 17.02], [1.25, 1.58, 17.31], [3.78, 1.67, 17.45], [1.25, 6.9, 17.47], [3.78, 6.98, 17.62], [4.36, 10.62, 17.91], [5.04, 8.7, 17.94], [4.34, 4.3, 18.23], [2.52, 3.16, 18.24], [5.05, 0.94, 19.02], [1.8, 11.16, 19.02], [2.51, 6.76, 19.32], [1.83, 4.84, 19.35], [1.25, 8.47, 19.64], [3.78, 8.56, 19.78], [1.25, 2.43, 19.8], [3.79, 2.48, 19.93], [4.37, 6.16, 20.21], [5.01, 4.25, 20.23], [4.37, 11.19, 20.61], [2.54, 10.05, 20.58], [5.06, 7.82, 21.33], [1.8, 6.69, 21.35], [2.48, 2.35, 21.6], [1.87, 0.39, 21.71], [1.2, 4.06, 21.96], [3.73, 4.07, 21.98], [1.28, 9.32, 22.16], [3.79, 9.31, 22.26], [4.19, 1.61, 22.76], [0.06, 11.01, 22.6], [4.26, 6.71, 22.87], [2.43, 5.57, 22.96], [5.03, 3.43, 23.61], [1.77, 2.32, 23.61], [2.56, 9.17, 24.07], [1.77, 7.27, 24.08], [1.45, 10.89, 24.47], [3.97, 10.79, 24.22], [1.16, 4.91, 24.58], [3.71, 4.79, 24.41], [4.35, 8.43, 25.03], [4.84, 6.45, 24.81], [4.55, 2.27, 25.22], [2.95, 1.04, 24.63], [2.25, 3.05, 43.19], [3.1, 6.01, 43.11], [1.72, 7.08, 42.7], [3.91, 4.08, 42.79], [0.45, 5.44, 42.26], [4.99, 2.39, 42.1], [1.44, 3.88, 41.4], [4.17, 6.55, 41.4], [2.38, 1.63, 40.99], [3.32, 4.57, 40.9], [4.76, 6.43, 39.64], [0.65, 3.66, 39.53], [4.02, 4.42, 39.21], [1.51, 1.63, 39.19], [3.06, 2.99, 38.51], [2.48, 5.61, 38.41], [4.04, 7.0, 37.72], [1.51, 4.19, 37.7], [4.88, 4.95, 37.4], [0.8, 2.19, 37.32], [2.2, 4.0, 35.98], [3.18, 6.92, 35.9], [1.5, 2.0, 35.59], [4.03, 4.87, 35.57], [0.53, 6.26, 34.89], [5.01, 3.17, 34.77], [1.51, 4.56, 34.09], [4.04, 1.75, 34.07], [2.35, 2.52, 33.77], [3.33, 5.43, 33.68], [4.74, 1.57, 32.35], [0.65, 4.48, 32.26], [4.03, 5.24, 31.96], [1.5, 2.43, 31.94], [3.07, 3.82, 31.28], [2.5, 6.43, 31.14], [4.06, 2.16, 30.51], [1.53, 5.0, 30.4], [4.92, 5.8, 30.12], [0.81, 3.03, 30.06], [2.27, 4.88, 28.72], [3.18, 2.06, 28.75], [1.51, 2.79, 28.33], [4.18, 5.71, 28.26], [0.64, 7.11, 27.36], [0.02, 4.02, 27.49], [1.89, 5.2, 26.64], [4.04, 2.57, 26.99], [2.41, 3.3, 26.65], [3.5, 6.39, 26.46], [2.25, 8.73, 43.19], [3.1, 0.32, 43.11], [1.72, 1.4, 42.7], [3.91, 9.76, 42.79], [0.45, 11.12, 42.26], [4.99, 8.07, 42.1], [1.44, 9.56, 41.4], [4.17, 0.87, 41.4], [2.38, 7.31, 40.99], [3.32, 10.25, 40.9], [4.76, 0.75, 39.64], [0.65, 9.34, 39.53], [4.02, 10.1, 39.21], [1.51, 7.31, 39.19], [3.06, 8.67, 38.51], [2.48, 11.29, 38.41], [4.04, 1.32, 37.72], [1.51, 9.87, 37.7], [4.88, 10.63, 37.4], [0.8, 7.87, 37.32], [2.2, 9.68, 35.98], [3.18, 1.23, 35.9], [1.5, 7.68, 35.59], [4.03, 10.55, 35.57], [0.53, 0.58, 34.89], [5.01, 8.85, 34.77], [1.51, 10.24, 34.09], [4.04, 7.43, 34.07], [2.35, 8.2, 33.77], [3.33, 11.11, 33.68], [4.74, 7.25, 32.35], [0.65, 10.16, 32.26], [4.03, 10.92, 31.96], [1.5, 8.11, 31.94], [3.04, 9.49, 31.27], [2.46, 0.74, 31.15], [4.0, 7.8, 30.47], [1.49, 10.68, 30.46], [4.87, 0.08, 30.16], [0.76, 8.62, 30.03], [2.14, 10.46, 28.74], [3.15, 7.82, 28.63], [1.42, 8.52, 28.32], [3.92, 0.02, 28.33], [0.47, 1.36, 27.69], [4.97, 9.74, 27.53], [1.36, 10.98, 26.79], [3.89, 8.34, 26.86], [2.31, 9.14, 26.43], [3.04, 0.68, 26.58]], "relaxed_positions_A": [[0.44, 0.66, 8.07], [1.59, 10.68, 7.25], [2.37, 6.41, 7.88], [1.37, 4.87, 7.21], [1.16, 8.02, 8.03], [3.64, 8.15, 8.2], [1.6, 2.28, 8.2], [4.15, 2.33, 8.28], [4.14, 5.68, 8.6], [0.26, 3.96, 8.64], [4.07, 10.92, 8.94], [2.39, 9.62, 8.76], [4.94, 7.5, 9.62], [1.58, 6.12, 9.71], [2.73, 2.02, 9.9], [1.51, 0.15, 9.76], [1.37, 3.62, 10.34], [3.89, 3.71, 10.54], [1.19, 8.99, 10.44], [3.7, 9.06, 10.64], [4.38, 1.26, 10.96], [4.96, 10.68, 10.99], [4.27, 6.4, 11.25], [2.57, 5.19, 11.29], [0.07, 2.92, 12.05], [1.86, 1.8, 11.99], [2.49, 8.79, 12.33], [1.8, 6.89, 12.33], [1.25, 10.52, 12.65], [3.78, 10.61, 12.8], [1.25, 4.48, 12.82], [3.78, 4.56, 12.96], [4.36, 8.2, 13.25], [5.04, 6.28, 13.28], [4.34, 1.87, 13.58], [2.52, 0.74, 13.58], [5.05, 9.88, 14.36], [1.8, 8.74, 14.37], [2.51, 4.34, 14.66], [1.83, 2.42, 14.69], [1.25, 6.05, 14.98], [3.78, 6.14, 15.13], [1.25, 0.01, 15.15], [3.78, 0.09, 15.29], [4.36, 3.73, 15.58], [5.04, 1.81, 15.61], [4.34, 8.77, 15.91], [2.52, 7.63, 15.91], [5.05, 5.41, 16.69], [1.8, 4.27, 16.69], [2.51, 11.23, 16.99], [1.83, 9.31, 17.02], [1.25, 1.58, 17.31], [3.78, 1.67, 17.45], [1.25, 6.9, 17.47], [3.78, 6.98, 17.62], [4.36, 10.62, 17.91], [5.04, 8.7, 17.94], [4.34, 4.3, 18.23], [2.52, 3.16, 18.24], [5.05, 0.94, 19.02], [1.8, 11.16, 19.02], [2.51, 6.76, 19.32], [1.83, 4.84, 19.35], [1.25, 8.47, 19.64], [3.78, 8.56, 19.78], [1.25, 2.43, 19.8], [3.79, 2.48, 19.94], [4.38, 6.17, 20.2], [5.01, 4.25, 20.24], [4.37, 11.19, 20.6], [2.54, 10.05, 20.59], [5.05, 7.82, 21.34], [1.81, 6.7, 21.35], [2.48, 2.35, 21.61], [1.87, 0.39, 21.71], [1.19, 4.07, 21.96], [3.73, 4.08, 21.98], [1.28, 9.32, 22.16], [3.79, 9.31, 22.26], [4.19, 1.62, 22.76], [0.07, 11.01, 22.61], [4.27, 6.7, 22.86], [2.43, 5.57, 22.96], [5.02, 3.43, 23.62], [1.75, 2.31, 23.61], [2.57, 9.17, 24.09], [1.77, 7.27, 24.07], [1.44, 10.89, 24.46], [3.96, 10.79, 24.22], [1.15, 4.9, 24.58], [3.7, 4.79, 24.41], [4.36, 8.42, 25.03], [4.84, 6.45, 24.81], [4.54, 2.29, 25.22], [2.95, 1.04, 24.63], [2.25, 3.06, 43.21], [3.1, 6.02, 43.13], [1.72, 7.09, 42.71], [3.91, 4.09, 42.81], [0.45, 5.45, 42.27], [4.99, 2.4, 42.12], [1.44, 3.89, 41.41], [4.17, 6.56, 41.41], [2.38, 1.64, 41.01], [3.32, 4.58, 40.92], [4.76, 6.44, 39.66], [0.65, 3.67, 39.54], [4.02, 4.43, 39.23], [1.51, 1.64, 39.2], [3.06, 3.0, 38.52], [2.48, 5.62, 38.42], [4.04, 7.01, 37.74], [1.51, 4.2, 37.72], [4.88, 4.96, 37.42], [0.8, 2.19, 37.33], [2.21, 4.01, 36.0], [3.19, 6.92, 35.91], [1.5, 2.01, 35.61], [4.03, 4.88, 35.59], [0.53, 6.27, 34.9], [5.01, 3.18, 34.79], [1.51, 4.57, 34.1], [4.04, 1.76, 34.08], [2.35, 2.52, 33.78], [3.33, 5.44, 33.69], [4.74, 1.58, 32.36], [0.66, 4.49, 32.27], [4.03, 5.25, 31.97], [1.5, 2.44, 31.95], [3.07, 3.83, 31.28], [2.49, 6.44, 31.15], [4.07, 2.17, 30.52], [1.53, 5.01, 30.41], [4.92, 5.81, 30.12], [0.81, 3.04, 30.06], [2.27, 4.88, 28.72], [3.18, 2.06, 28.75], [1.51, 2.8, 28.34], [4.17, 5.71, 28.27], [0.64, 7.12, 27.36], [0.01, 4.02, 27.5], [1.9, 5.19, 26.63], [4.04, 2.57, 27.0], [2.4, 3.3, 26.65], [3.5, 6.4, 26.46], [2.25, 8.74, 43.21], [3.1, 0.33, 43.13], [1.72, 1.41, 42.71], [3.91, 9.77, 42.81], [0.45, 11.13, 42.27], [4.99, 8.08, 42.12], [1.44, 9.57, 41.41], [4.17, 0.88, 41.41], [2.38, 7.32, 41.01], [3.32, 10.26, 40.92], [4.76, 0.76, 39.66], [0.65, 9.35, 39.54], [4.02, 10.11, 39.23], [1.51, 7.32, 39.2], [3.06, 8.68, 38.52], [2.48, 11.3, 38.42], [4.04, 1.33, 37.74], [1.51, 9.88, 37.72], [4.88, 10.64, 37.42], [0.8, 7.88, 37.33], [2.21, 9.69, 36.0], [3.19, 1.24, 35.91], [1.5, 7.69, 35.61], [4.03, 10.56, 35.59], [0.53, 0.58, 34.9], [5.01, 8.86, 34.79], [1.51, 10.25, 34.1], [4.04, 7.44, 34.08], [2.35, 8.21, 33.78], [3.33, 11.12, 33.69], [4.74, 7.26, 32.36], [0.66, 10.17, 32.27], [4.03, 10.93, 31.97], [1.5, 8.12, 31.95], [3.04, 9.5, 31.28], [2.46, 0.75, 31.16], [4.0, 7.81, 30.48], [1.49, 10.69, 30.47], [4.87, 0.09, 30.17], [0.76, 8.63, 30.03], [2.14, 10.47, 28.75], [3.15, 7.83, 28.63], [1.42, 8.53, 28.32], [3.92, 0.01, 28.34], [0.47, 1.37, 27.69], [4.97, 9.74, 27.54], [1.35, 10.99, 26.79], [3.89, 8.34, 26.86], [2.31, 9.15, 26.41], [3.04, 0.67, 26.57]], "largest_force_eV_per_A": 0.009}, "run_times": ["structure search with the learned potential PET-MAD and D3 (196 atoms): 537 s on 16 vCPUs (AMD EPYC).", "r²SCAN+rVV10 potentials and edges of a bulk crystal in our DFT code, 2 runs (10 to 12 atoms): 5 to 9 s each on 16 vCPUs (AMD EPYC).", "HSE06 band edges of a bulk crystal in our DFT code, 2 runs (10 to 12 atoms): 7 to 15 s each on 16 vCPUs (AMD EPYC, Intel Xeon).", "r²SCAN+rVV10 relaxation of a slab in our DFT code, 3 runs (96 to 196 atoms): 78 to 1,005 s each on 16 vCPUs (AMD EPYC, Intel Xeon).", "r²SCAN+rVV10 single point of a slab in our DFT code, 3 runs (96 to 196 atoms): 44 to 205 s each on 16 vCPUs (AMD EPYC, Intel Xeon)."]}